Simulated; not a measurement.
{"property": "segregation of a dopant, solute or vacancy to a planar fault", "host": "NiAl", "host_structure": "B2", "fault": "antiphase boundary on (1 1 0), with a shift of 1/2[1 -1 1]", "guest": "W on a site of Ni", "series": ["Guests on sites of Ni at the antiphase boundary on (1 1 0), with a shift of 1/2[1 -1 1] in B2 NiAl"], "definition": "A segregation energy is that of the cell with the guest at a site, less that with it at the reference, 11.2 Å from the fault's middle. A negative one means that the fault binds the guest. As the clean fault relaxed, its two sides moved 0.8 Å sideways from the ideal structure's.", "method": "r²SCAN, with plane waves and PAW, in a fixed periodic cell of 144 sites, in which the faults lie 24 Å apart and the guest 8.1 Å from its images. The learned potential PET-MAD, which knows no charge, relaxed 15 starts, with the guest or its neighbours pushed off each site. r²SCAN relaxed every atom, from each ideal site, keeping each start's symmetry. The plane waves faded out smoothly about a cutoff of 480 eV, with Gaussian smearing of 0.2 eV, and energies are taken to zero width. It was relaxed on 3×3×1 k-points, and its energy is on 9×8×2. The DFT code's search for lower electronic states ran on each final structure, on the coarser mesh, and included magnetic ones. PBEsol and RPBE repeated the main sites as single points on r²SCAN's structures, at 360 and 360 eV. The structures were scaled by 0.999 for PBEsol and 1.018 for RPBE, which brings the pure host to that functional's own volume. There is no spin–orbit coupling, and no vibration or temperature. Neighbours are listed out to 3.03 Å, or to 1.22 times the nearest one's distance if that is more.", "known_errors": "These segregation energies haven't been checked against measurements. Wider or longer cells, or denser k-meshes, moved the energies of ten substitutional solutes in nonmagnetic elemental metals by 0.005 eV (5%) on average, and at most by 0.02. Larger cells weren't tried in compounds. A search with three times the starts and no symmetry changed one of 13 cases drawn at random, none of them an interstitial, by over 0.01 eV. That was Ni in TiN, by 0.06, which can leave its site in several directions. A metal's expansion is an estimate, corrected by the finer mesh's stress and a guessed stiffness, and can differ by 0.05 Å from its relaxed structure's.", "segregation_energy_on_the_site_nearest_the_fault's_middle_eV": {"r2SCAN": -0.238, "PBEsol": -0.238, "RPBE": -0.165}, "agreement": "The methods agree on the sign. They span 0.073, or 34% of their mean size.", "sites": [{"height_ang": -1.04, "segregation_energy_eV": {"r2SCAN": -0.238, "PBEsol": -0.238, "RPBE": -0.165}, "r2SCAN": {"without_the_guest": {"neighbours_ang": "2 Al at 2.468, 2 Al at 2.477, 2 Al at 2.484, 1 Al at 2.497, 2 Ni at 2.673, 4 Ni at 2.864", "bader_charge_e": -1.8}, "neighbours_ang": "2 Al at 2.544, 1 Ni at 2.570, 1 Ni at 2.576, 1 Al at 2.602, 2 Al at 2.611, 2 Al at 2.627, 2 Ni at 2.880, 1 Ni at 2.894, 1 Ni at 3.009", "move_off_the_site_ang": 0.17, "bader_charge_e": -2.61, "segregation_on_the_coarser_mesh_eV": -0.182}}, {"height_ang": -3.07, "segregation_energy_eV": {"r2SCAN": 0.112, "PBEsol": 0.098, "RPBE": 0.091}, "r2SCAN": {"without_the_guest": {"neighbours_ang": "2 Al at 2.449, 6 Al at 2.480, 1 Ni at 2.835, 4 Ni at 2.864, 1 Ni at 2.874", "bader_charge_e": -2.0}, "neighbours_ang": "2 Al at 2.542, 6 Al at 2.549, 1 Ni at 2.831, 1 Ni at 2.864, 2 Ni at 2.913, 2 Ni at 2.920", "move_off_the_site_ang": 0.05, "bader_charge_e": -3.36, "segregation_on_the_coarser_mesh_eV": 0.143}}, {"height_ang": -5.08, "segregation_energy_eV": {"r2SCAN": -0.013}, "r2SCAN": {"without_the_guest": {"neighbours_ang": "2 Al at 2.476, 6 Al at 2.484, 1 Ni at 2.835, 2 Ni at 2.864, 3 Ni at 2.874", "bader_charge_e": -1.92}, "neighbours_ang": "4 Al at 2.551, 4 Al at 2.561, 1 Ni at 2.863, 1 Ni at 2.886, 2 Ni at 2.896, 2 Ni at 2.910", "move_off_the_site_ang": 0.01, "bader_charge_e": -3.3, "segregation_on_the_coarser_mesh_eV": 0.009}}, {"height_ang": -9.14, "segregation_energy_eV": {"r2SCAN": 0.003}, "r2SCAN": {"without_the_guest": {"neighbours_ang": "8 Al at 2.481, 1 Ni at 2.856, 5 Ni at 2.864", "bader_charge_e": -1.93}, "neighbours_ang": "4 Al at 2.549, 3 Al at 2.560, 1 Al at 2.563, 3 Ni at 2.884, 1 Ni at 2.891, 2 Ni at 2.912", "move_off_the_site_ang": 0.0, "bader_charge_e": -3.32, "segregation_on_the_coarser_mesh_eV": 0.015}}, {"height_ang": -11.16, "role": "the reference", "stands_at_eV": 0.0, "r2SCAN": {"without_the_guest": {"neighbours_ang": "8 Al at 2.480, 6 Ni at 2.864", "bader_charge_e": -1.94}, "neighbours_ang": "4 Al at 2.550, 4 Al at 2.559, 2 Ni at 2.885, 2 Ni at 2.892, 2 Ni at 2.912", "move_off_the_site_ang": 0.01, "bader_charge_e": -3.33}}], "relaxation_volume_at_the_reference_from_the_cell's_pressure_r2SCAN_ang3": 8.8, "clean_fault_r2SCAN": {"energy_mJ_per_m2": 550, "expansion_along_the_normal_ang": 0.09, "volume_for_each_site_ang3": 11.79}, "perfect_crystal_r2SCAN": {"space_group": "Pm-3m (221)", "unstrained_cell_to_which_the_indices_refer": {"a_ang": 2.864, "b_ang": 2.864, "c_ang": 2.864, "alpha": 90.0, "beta": 90.0, "gamma": 90.0}, "bulk_modulus_at_fixed_shape_and_sites_GPa": 176}, "structures_r2SCAN": {"about": "The atoms are those nearest the guest, in Å from it, with z along the fault's normal.", "cell_ang": [[0.0, 8.1, 0.0], [-8.592, 0.0, 0.0], [-1.432, -2.842, 24.389]], "at_a_height_of_-1.04_ang": ["W 0.000 0.000 0.000", "Al 1.538 -2.018 -0.190", "Al -1.537 -2.018 -0.191", "Ni -1.446 -0.640 2.025", "Ni 1.455 -0.640 2.027", "Al 0.005 1.496 2.129", "Al 1.432 2.179 -0.147", "Al -1.431 2.179 -0.149", "Al 1.462 0.096 -2.180", "Al -1.461 0.095 -2.182", "Ni 2.876 0.102 -0.110", "Ni -2.876 0.102 -0.113", "Ni 0.000 -1.940 -2.147", "Ni 0.001 2.105 -2.149", "Al 0.004 -2.616 2.018", "Al -2.836 1.394 2.053", "Al 2.845 1.396 2.056", "Ni 0.001 -3.922 -0.133", "Al 0.003 -0.599 4.027", "Ni 2.893 -1.945 -2.198", "Ni -2.892 -1.944 -2.199", "Ni 2.876 2.136 -2.159", "Ni -2.876 2.136 -2.160", "Ni 0.001 0.125 -4.201", "Ni -1.453 3.484 2.015", "Ni 1.459 3.485 2.013", "Al -2.894 -2.652 2.065", "Al 2.901 -2.652 2.064", "Ni -1.438 1.440 4.072", "Ni 1.444 1.439 4.074"], "at_the_reference": ["W 0.000 0.000 0.000", "Al 1.482 -2.074 0.007", "Al -1.481 -2.075 0.007", "Al -1.480 2.076 0.006", "Al 1.482 2.076 0.007", "Al -1.473 0.005 -2.090", "Al 1.475 0.005 -2.090", "Al 1.471 0.001 2.095", "Al -1.470 0.000 2.096", "Ni 0.000 -2.033 -2.044", "Ni 0.001 2.040 -2.042", "Ni 0.001 2.035 2.054", "Ni 0.001 -2.037 2.054", "Ni -2.911 0.001 0.007", "Ni 2.912 0.001 0.007", "Ni 0.001 -4.050 0.006", "Ni -2.885 -2.037 -2.054", "Ni 2.886 -2.037 -2.055", "Ni 2.887 2.045 -2.056", "Ni -2.887 2.046 -2.056", "Ni -2.885 2.040 2.065", "Ni 2.887 2.040 2.066", "Ni -2.885 -2.042 2.068", "Ni 2.887 -2.043 2.067", "Ni 0.001 0.008 -4.104", "Ni 0.000 0.009 4.109"]}, "run_times": ["r²SCAN relaxation of the perfect crystal, in the DFT code (2 atoms): 16 s on 8 vCPUs (AMD EPYC).", "a search of a boundary's structures on the learned potential PET-MAD (24 atoms): 40 s on 16 vCPUs (AMD EPYC).", "r²SCAN relaxation of a fault, with single points of it and of the perfect crystal, in the DFT code (24 atoms): 543 s on 16 vCPUs (AMD EPYC).", "a search of a guest's sites and forms on the learned potential PET-MAD (144 atoms): 56 s on 16 vCPUs (AMD EPYC).", "r²SCAN runs of the wide cell without a guest, in the DFT code, 2 runs (144 atoms): 409 to 497 s each on 16 vCPUs (AMD EPYC).", "r²SCAN relaxation and single point of a guest at one site, in the DFT code, 5 runs (144 atoms): 910 to 1,801 s each on 32 vCPUs (AMD EPYC, Intel Xeon).", "PBEsol search for the perfect crystal's volume, in the DFT code (2 atoms): 5 s on 8 vCPUs (AMD EPYC).", "PBEsol single points on r²SCAN's structures, in the DFT code, 3 runs (144 atoms): 672 to 708 s each on 16 vCPUs (AMD EPYC, Intel Xeon).", "RPBE search for the perfect crystal's volume, in the DFT code (2 atoms): 7 s on 8 vCPUs (AMD EPYC).", "RPBE single points on r²SCAN's structures, in the DFT code, 3 runs (144 atoms): 580 to 734 s each on 16 vCPUs (AMD EPYC, Intel Xeon)."]}